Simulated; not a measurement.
{"series": "Local modes of Al_Si–O_i in 4H-SiC, by charge", "what_changes": "the charge", "about": "These values are gathered from the members' own records, and the series may have further members that aren't given here. A pair of members is compared in the methods that have both. The methods disagree on it if two put it in opposite orders, each by more than any stated margin, and it's otherwise too close to tell if one is within that margin. Signs are counted likewise. A percentage is null where the mean size is within the margin. Agreement between methods doesn't show that they're right.", "quantities": [{"quantity": "the harmonic wavenumber of the highest local vibrational mode of the defect's light atoms and their neighbours, in cm⁻¹", "methods_and_checks": ["Plane-wave PAW DFT in VASP, by finite displacements, in cells of 64 to 224 sites. Each method relaxes the defect itself, on one fixed lattice. A mode counts as local only outside the host's phonon bands, so a defect with none may still vibrate faster than one whose mode lies in a gap between them. Another method's value is for the mode that is highest in r²SCAN, though it may not be that method's own highest. It's r²SCAN's value times their ratio, which may be from a smaller cell or fewer k-points. A small v is a vacancy. For modes of heavier atoms, r²SCAN passed a check against 45 measured lines in semiconductors, with none in an oxide. It found no mode for one. Its harmonic values of the rest were 2.0% off on average and 9% at worst, and its changes between defects in one host were 8% off, with the right sign in 269 of the 270 that were over 3%. HSE06 was about 2% off, and PBEsol and RPBE 3 to 4% too low."], "members": [{"member": "-1", "note": "In r²SCAN it lies 31% above the host's phonon bands. The light atom with the largest share is O (65%), which is nearest to C at 1.42 Å and Si at 1.60 Å.", "r²SCAN": 1250.0, "HSE06": 1297.0, "PBEsol": 1228.0, "RPBE": 1217.0}, {"member": "0", "note": "In r²SCAN it lies 29% above the host's phonon bands. The light atom with the largest share is O (43%), which is nearest to C at 1.38 Å and Si at 1.66 Å.", "r²SCAN": 1238.0, "HSE06": 1288.0, "PBEsol": 1226.0, "RPBE": 1212.0}, {"member": "+1", "note": "In r²SCAN it lies 32% above the host's phonon bands. The light atom with the largest share is O (40%), which is nearest to C at 1.33 Å and Si at 1.73 Å.", "r²SCAN": 1261.0, "HSE06": 1346.0, "PBEsol": 1246.0, "RPBE": 1233.0}], "agreement": {"margin": 10.0, "all methods": {"on_each_member's_sign": {"agree": 3, "disagree": 0}, "on_each_pair's_order": {"agree": 2, "disagree": 0, "too_close_to_tell": 1}}, "HSE06 against r²SCAN": {"on_each_member's_sign": {"agree": 3, "disagree": 0}, "on_each_pair's_order": {"agree": 2, "disagree": 0, "too_close_to_tell": 1}, "mean_difference": 60.7, "mean_absolute_difference_as_percent_of_the_mean_size": 4.9, "mean_absolute_difference_in_changes_between_members_as_percent_of_their_mean_size": 165.2}, "PBEsol against r²SCAN": {"on_each_member's_sign": {"agree": 3, "disagree": 0}, "on_each_pair's_order": {"agree": 2, "disagree": 0, "too_close_to_tell": 1}, "mean_difference": -16.3, "mean_absolute_difference_as_percent_of_the_mean_size": 1.3, "mean_absolute_difference_in_changes_between_members_as_percent_of_their_mean_size": 43.5}, "RPBE against r²SCAN": {"on_each_member's_sign": {"agree": 3, "disagree": 0}, "on_each_pair's_order": {"agree": 2, "disagree": 0, "too_close_to_tell": 1}, "mean_difference": -29.0, "mean_absolute_difference_as_percent_of_the_mean_size": 2.3, "mean_absolute_difference_in_changes_between_members_as_percent_of_their_mean_size": 30.4}}}]}